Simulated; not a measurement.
{"property": "wetting of a surface by a metal: the energies of its first pseudomorphic layers", "metal": "Ti", "substrate": "Pd(110)", "series": ["Whole layers on Pd(110), by the metal", "Whole layers of Ti, by the substrate"], "slab": "The slab was cut from the bulk crystal, and its lowest 3 atoms are held. Its cell has 11 atoms.", "method": "Plane-wave PAW DFT, with a dipole correction, a 17×12 k-mesh shifted off Γ and 0.15 eV of Gaussian smearing, from which the energies are extrapolated to none. r²SCAN+rVV10 (cutoff 450 eV) chose the structures. PBEsol (420 eV), rev-vdW-DF2 (420 eV) and RPBE (420 eV) relaxed those again wherever they give a value, with no wider search. Each of these has its own lattice constant. In the DFT code each final energy had a search for lower electronic states with collinear spins, which doesn't try every magnetic order. There is no spin–orbit, zero-point or thermal term, and no vibrations were calculated. The free atom is in each method's lowest state, which needn't be the real atom's.", "search": "Each layer has one atom in the face's smallest cell. It was relaxed from each deep hollow of the best stack so far. The stacks of two and three were also built whole on the clean slab, with each layer in either of its two deepest places, and relaxed. Each method then relaxed the best again from a shifted start with no symmetry, while the other places may be saddles. The buried layer began as the first, with its atom and the substrate's top one swapped. The face's smallest cell allows nothing with a longer period, such as a slightly denser or looser layer, a dislocation, a ripple, or an alloy or antiferromagnetic order within a layer, any of which could lie lower. The clean face is unreconstructed too, which favours wetting where the real one reconstructs.", "definitions": "A layer's energy is the best stack's with it less the best without it, for each atom, over the unstrained bulk metal. If the first is negative, a whole layer is lower than large islands on this bare surface, so the metal wets it in equilibrium. If it's positive, this pseudomorphic layer alone doesn't wet.", "known_errors": "This method missed our own mark against measurements. In r²SCAN+rVV10 the first layer's sign gave the observed growth in 29 of 35 pairs, and wrongly said 'wets' in 1 and 'does not wet' in 5, while guessing that metals alone are wetted gets 29. Most of the latter misses are cobalt's. Real growth needn't be in equilibrium, and no nitride or carbide was among those pairs. On twelve of their own faces, metals' layers, which should be zero, were within 0.04 eV of it (about 1% of their cohesive energies). The smallest cell can hold a layer that isn't stable. ", "doubts": ["Some of these results are doubtful; see the notes after them."], "layers'_energies_over_the_bulk_metal_eV": {"layer 1": {"r²SCAN+rVV10": -1.22, "PBEsol": -1.18, "rev-vdW-DF2": -1.13, "RPBE": -0.94}, "layer 2": {"r²SCAN+rVV10": 0.42, "PBEsol": 0.33, "rev-vdW-DF2": 0.33, "RPBE": 0.4}, "layer 3": {"r²SCAN+rVV10": -0.14, "PBEsol": -0.2, "rev-vdW-DF2": -0.23, "RPBE": -0.21}}, "agreement_on_the_sign": {"layer 1": "all 4 methods agree", "layer 2": "all 4 methods agree", "layer 3": "all 4 methods agree"}, "first_layer's_change_of_the_surface_energy_J_per_m2": {"r²SCAN+rVV10": -1.83, "PBEsol": -1.78, "rev-vdW-DF2": -1.67, "RPBE": -1.34}, "first_layer's_binding_against_free_atoms_eV": {"r²SCAN+rVV10": 6.1, "PBEsol": 7.0, "rev-vdW-DF2": 6.52, "RPBE": 5.75}, "first_layer_buried_under_the_substrate's_top_layer_over_lying_on_it_eV": {"r²SCAN+rVV10": -0.72, "PBEsol": -0.83, "rev-vdW-DF2": -0.86, "RPBE": -0.89}, "free_atom's_unpaired_electrons": {"r²SCAN+rVV10": 4.0, "PBEsol": 4.0, "rev-vdW-DF2": 3.5, "RPBE": 3.7}, "bulk_metal_cohesive_energy_eV": {"r²SCAN+rVV10": 4.87, "PBEsol": 5.82, "rev-vdW-DF2": 5.38, "RPBE": 4.81}, "in_r²SCAN+rVV10": {"surface_cell_ang": [[2.751, 0.0], [0.0, 3.89]], "bulk_metal": "hcp, with a = 2.928 Å and c = 4.625 Å", "principal_strains_of_the_layers_percent": {"against fcc (110) at the same volume per atom": [-5.0, -5.0]}, "clean_slab": {"work_function_eV": 4.79}, "with 1 layer": {"neighbours_beneath_from_the_first_layer_up": ["1 Pd at 2.49 Å and 4 Pd at 2.60 Å, and straight above Pd at a depth of 2.49 Å"], "bader_charges_from_the_first_layer_up_e": [1.1], "Hirshfeld_moments_from_the_first_layer_up_muB": [1.0], "top_layer's_d_band_centre_within_-10_to_8_eV_of_the_Fermi_level_eV": 0.69, "work_function_eV": 3.46, "atoms_ang": ["Pd 0.000 0.000 2.000", "Pd 1.376 1.945 3.376", "Pd 0.000 0.000 4.751", "Pd 1.376 1.945 6.141", "Pd 0.000 0.000 7.505", "Pd 1.376 1.945 8.889", "Pd 0.000 0.000 10.271", "Pd 1.376 1.945 11.655", "Pd 0.000 0.000 13.042", "Pd 1.376 1.945 14.454", "Pd 0.000 0.000 15.905", "Ti 1.376 1.945 16.946"]}, "with 2 layers": {"neighbours_beneath_from_the_first_layer_up": ["1 Pd at 2.59 Å and 4 Pd at 2.64 Å, and straight above Pd at a depth of 2.59 Å", "1 Pd at 2.81 Å and 4 Ti at 2.91 Å, and straight above Pd at a depth of 2.81 Å"], "bader_charges_from_the_first_layer_up_e": [0.81, 0.28], "Hirshfeld_moments_from_the_first_layer_up_muB": [0.31, 1.63], "top_layer's_d_band_centre_within_-10_to_8_eV_of_the_Fermi_level_eV": 1.18, "work_function_eV": 3.83, "atoms_ang": ["Pd 0.000 0.000 2.000", "Pd 1.376 1.945 3.376", "Pd 0.000 0.000 4.751", "Pd 1.375 1.945 6.141", "Pd 0.000 0.000 7.504", "Pd 1.375 1.945 8.888", "Pd -0.001 0.000 10.270", "Pd 1.374 1.945 11.646", "Pd -0.002 0.000 13.046", "Pd 1.374 1.945 14.442", "Pd -0.002 0.000 15.895", "Ti 1.374 1.945 17.032", "Ti 2.749 3.890 18.708"]}, "with 3 layers": {"neighbours_beneath_from_the_first_layer_up": ["1 Pd at 2.61 Å and 4 Pd at 2.65 Å, and straight above Pd at a depth of 2.61 Å", "1 Pd at 2.80 Å and 4 Ti at 2.89 Å, and straight above Pd at a depth of 2.80 Å", "4 Ti at 2.70 Å and 1 Ti at 2.90 Å, and straight above Ti at a depth of 2.90 Å"], "bader_charges_from_the_first_layer_up_e": [1.04, 0.3, -0.25], "Hirshfeld_moments_from_the_first_layer_up_muB": [0.5, 0.13, -0.27], "top_layer's_d_band_centre_within_-10_to_8_eV_of_the_Fermi_level_eV": 1.21, "work_function_eV": 3.41, "atoms_ang": ["Pd 0.000 0.000 2.000", "Pd 1.376 1.945 3.376", "Pd 0.000 0.000 4.751", "Pd 1.376 1.945 6.141", "Pd 0.001 0.000 7.504", "Pd 1.376 1.945 8.888", "Pd 0.001 0.000 10.268", "Pd 1.377 1.945 11.647", "Pd 0.002 0.000 13.045", "Pd 1.378 1.945 14.441", "Pd 0.002 0.000 15.892", "Ti 1.379 1.945 17.050", "Ti 2.754 3.890 18.690", "Ti 4.129 5.836 19.953"]}, "with the buried layer": {"top_atoms_ang": ["Pd 0.000 0.000 13.072", "Pd 1.376 1.945 14.440", "Ti 0.000 0.000 15.666", "Pd 1.376 1.945 17.119"]}}, "notes_on_the_results": {"doubts": ["The program questioned the state or energy of the stack of 2 in RPBE (unconfirmed_state), the stack of 3 in r²SCAN+rVV10 (unconfirmed_state), the stack of 3 in RPBE (unconfirmed_state), the buried layer in RPBE (unconfirmed_state), the clean slab in r²SCAN+rVV10 (unconfirmed_state) and the clean slab in RPBE (unconfirmed_state).", "The clean slab is magnetic in r²SCAN+rVV10 and RPBE, which may be an artefact, and the energies there include whatever of that magnetism the metal quenches."]}, "run_times": ["r²SCAN+rVV10 relaxation of a bulk metal in the DFT code, 2 runs (1 to 2 atoms): 9 to 12 s each on 8 vCPUs (AMD EPYC).", "r²SCAN+rVV10 relaxation of a clean slab (11 atoms): 249 s on 16 vCPUs (AMD EPYC).", "r²SCAN+rVV10 relaxation of whole layers, with the search for lower states, in the DFT code, 17 runs (12 to 14 atoms): 372 to 5,123 s each on 8 vCPUs (AMD EPYC, AMD EPYC 9755, Intel Xeon).", "r²SCAN+rVV10 relaxation of whole layers from a shifted start, with no symmetry, in the DFT code, 5 runs (12 to 14 atoms): 151 to 406 s each on 8 vCPUs (AMD EPYC).", "PBEsol relaxation of a bulk metal in the DFT code, 2 runs (1 to 2 atoms): 7 to 9 s each on 8 vCPUs (AMD EPYC).", "PBEsol relaxation of a clean slab (11 atoms): 46 s on 16 vCPUs (AMD EPYC).", "PBEsol relaxation of whole layers, with the search for lower states, in the DFT code, 4 runs (12 to 14 atoms): 151 to 246 s each on 8 vCPUs (AMD EPYC).", "PBEsol relaxation of whole layers from a shifted start, with no symmetry, in the DFT code, 4 runs (12 to 14 atoms): 74 to 178 s each on 8 vCPUs (AMD EPYC).", "rev-vdW-DF2 relaxation of a bulk metal in the DFT code, 2 runs (1 to 2 atoms): 9 s each on 8 vCPUs (AMD EPYC).", "rev-vdW-DF2 relaxation of a clean slab (11 atoms): 37 s on 16 vCPUs (AMD EPYC).", "rev-vdW-DF2 relaxation of whole layers, with the search for lower states, in the DFT code, 4 runs (12 to 14 atoms): 227 to 352 s each on 8 vCPUs (AMD EPYC).", "rev-vdW-DF2 relaxation of whole layers from a shifted start, with no symmetry, in the DFT code, 4 runs (12 to 14 atoms): 103 to 140 s each on 8 vCPUs (AMD EPYC).", "RPBE relaxation of a bulk metal in the DFT code, 2 runs (1 to 2 atoms): 9 to 12 s each on 8 vCPUs (AMD EPYC).", "RPBE relaxation of a clean slab (11 atoms): 29 s on 16 vCPUs (AMD EPYC).", "RPBE relaxation of whole layers, with the search for lower states, in the DFT code, 4 runs (12 to 14 atoms): 163 to 540 s each on 8 vCPUs (AMD EPYC).", "RPBE relaxation of whole layers from a shifted start, with no symmetry, in the DFT code, 4 runs (12 to 14 atoms): 131 to 277 s each on 8 vCPUs (AMD EPYC).", "r²SCAN+rVV10 single point of a clean slab, with the search for lower states, in the DFT code (11 atoms): 215 s on 16 vCPUs (AMD EPYC).", "r²SCAN+rVV10 states of a free atom in the DFT code (1 atoms): 146 s on 8 vCPUs (AMD EPYC).", "PBEsol single point of a clean slab, with the search for lower states, in the DFT code (11 atoms): 67 s on 16 vCPUs (AMD EPYC).", "PBEsol states of a free atom in the DFT code (1 atoms): 24 s on 8 vCPUs (AMD EPYC).", "rev-vdW-DF2 single point of a clean slab, with the search for lower states, in the DFT code (11 atoms): 74 s on 16 vCPUs (AMD EPYC).", "rev-vdW-DF2 states of a free atom in the DFT code (1 atoms): 72 s on 8 vCPUs (AMD EPYC).", "RPBE single point of a clean slab, with the search for lower states, in the DFT code (11 atoms): 130 s on 16 vCPUs (AMD EPYC).", "RPBE states of a free atom in the DFT code (1 atoms): 65 s on 8 vCPUs (AMD EPYC)."]}